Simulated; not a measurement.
{"formula": "Sr3IrO6", "space_group": "P1", "property": "surface energy and band edges", "of": {"face": "(1 0 -1)", "terminations": ["O (out of SrIr2O5), with O at 0.12 Å, 2 Sr at 0.77 Å, SrO (out of Sr2O) at 0.97 Å, SrO at 1.16 Å, SrIr2O2 (out of SrIr2O3) at 1.72 Å and 3 O at 2.18 Å beneath it as cut", "O (out of SrIr2O3), with O at 0.28 Å, Sr (out of Sr2O) at 0.79 Å, O at 1.29 Å, O at 1.41 Å, Sr at 1.55 Å, SrIr2O4 (out of SrIr2O5) at 1.93 Å and O at 2.23 Å beneath it as cut"]}, "method": {"name": "r²SCAN on a slab", "program": "dft"}, "notes": ["The cut isn't flat, but goes round some atoms.", "The slab's two sides differ, so its energy and stress are their means, and any pair of numbers is in the order of the terminations.", "The slab is bare and stoichiometric. A learned potential (PET-OMat) chose its cut.", "The values leave out spin–orbit coupling.", "The remaining notes are on the crystal's structure and ground state.", "With spin–orbit coupling a gap in r²SCAN is usually too narrow, so it needn't be nearer the real one than the gap without.", "The magnetic orders were compared without spin–orbit coupling, which is strong on Ir, and can change which is lowest.", "r²SCAN can choose the wrong magnetic order, or give one to a crystal that really has none."], "caution": "Some of these results are doubtful; see the notes after them.", "values": {"mean_surface_energy_J_per_m2": null, "ionisation_energy_eV": null, "electron_affinity_eV": null}, "structure": {"cell": {"a": 10.078, "b": 10.119, "c": 10.12, "alpha": 80.69, "beta": 71.33, "gamma": 60.66}, "sites": [["Sr", "1a", 0, 0, 0], ["Sr", "1a", 0.0034, 0.911, 0.3414], ["Sr", "1a", 0.0477, 0.3096, 0.0337], ["Sr", "1a", 0.1101, 0.6331, 0.8205], ["Sr", "1a", 0.1849, 0.9523, 0.6004], ["Sr", "1a", 0.3081, 0.2369, 0.3288], ["Sr", "1a", 0.3253, 0.574, 0.4484], ["Sr", "1a", 0.3328, 0.653, 0.0712], ["Sr", "1a", 0.4062, 0.968, 0.8441], ["Sr", "1a", 0.4421, 0.3072, 0.9481], ["Sr", "1a", 0.5463, 0.2241, 0.5733], ["Sr", "1a", 0.5924, 0.8779, 0.4676], ["Sr", "1a", 0.6305, 0.6246, 0.259], ["Sr", "1a", 0.7015, 0.9214, 0.0402], ["Sr", "1a", 0.7244, 0.5967, 0.9003], ["Sr", "1a", 0.8156, 0.2536, 0.7742], ["Sr", "1a", 0.8948, 0.2926, 0.4053], ["Sr", "1a", 0.9274, 0.594, 0.5539], ["Ir", "1a", 0.1738, 0.2685, 0.6873], ["Ir", "1a", 0.3433, 0.9436, 0.1862], ["Ir", "1a", 0.5016, 0.6077, 0.6971], ["Ir", "1a", 0.6627, 0.275, 0.2046], ["Ir", "1a", 0.8504, 0.9305, 0.6827], ["Ir", "1a", 1.0018, 0.6025, 0.1949], ["O", "1a", 0.0536, 0.2716, 0.5719], ["O", "1a", 0.0644, 0.7758, 0.5808], ["O", "1a", 0.0631, 0.3918, 0.2417], ["O", "1a", 0.0913, 0.1484, 0.8241], ["O", "1a", 0.1087, 0.6181, 0.3145], ["O", "1a", 0.1754, 0.0616, 0.3373], ["O", "1a", 0.1885, 0.532, 0.0344], ["O", "1a", 0.2111, 0.9555, 0.0806], ["O", "1a", 0.2527, 0.3811, 0.5449], ["O", "1a", 0.2903, 0.2607, 0.809], ["O", "1a", 0.3001, 0.7639, 0.8106], ["O", "1a", 0.3269, 0.7664, 0.2777], ["O", "1a", 0.3559, 0.0809, 0.6008], ["O", "1a", 0.368, 0.1119, 0.081], ["O", "1a", 0.4028, 0.4869, 0.6912], ["O", "1a", 0.4473, 0.3986, 0.1967], ["O", "1a", 0.4503, 0.7127, 0.5272], ["O", "1a", 0.5, 0.9187, 0.2692], ["O", "1a", 0.5226, 0.8022, 0.0416], ["O", "1a", 0.5515, 0.4973, 0.8702], ["O", "1a", 0.6034, 0.7286, 0.7017], ["O", "1a", 0.6026, 0.1357, 0.3267], ["O", "1a", 0.617, 0.3868, 0.3699], ["O", "1a", 0.645, 0.0848, 0.7852], ["O", "1a", 0.7072, 0.4566, 0.6039], ["O", "1a", 0.7083, 0.1699, 0.0355], ["O", "1a", 0.7333, 0.4143, 0.0898], ["O", "1a", 0.7747, 0.9071, 0.5434], ["O", "1a", 0.8214, 0.7774, 0.8004], ["O", "1a", 0.8163, 0.6485, 0.3521], ["O", "1a", 0.8831, 0.6075, 0.0725], ["O", "1a", 0.8833, 0.1587, 0.2132], ["O", "1a", 0.8837, 0.091, 0.5673], ["O", "1a", 0.9467, 0.8123, 0.1445], ["O", "1a", 0.9505, 0.9481, 0.8066], ["O", "1a", 0.9991, 0.4497, 0.78]], "relaxed_in": "r²SCAN", "starting_structure": "a guess, made by putting other elements into another crystal's structure, and relaxing or resizing it with learned potentials", "slab": {"atoms": 240, "thickness_A": 22.4, "surface_cell": {"a": 10.12, "b": 15.45, "gamma": 103.3}}}, "ground_state": {"method": "r²SCAN", "program": "dft", "energy_above_hull_meV_per_atom": 0, "magnetic_order": "antiferromagnetic"}, "notes_on_the_results": {"notes": ["As cut, the slab has an electric field inside, from a polar cut or from charge that passes between its sides, and it wasn't relaxed. Another termination of this face needn't have one. Such a field tilts a slab's levels, and makes its energy depend on its thickness. So its figures are unreliable, and none is given as a value.", "The cut breaks 30.2 Sr–O (2.37 to 3.15 Å) bonds per nm², besides 0.7 Sr–O (3.27 Å) contacts, for the two new faces together.", "The remaining notes are on the crystal's structure and ground state.", "The ground state's band edges weren't searched for again with spin–orbit coupling, so its gap with that may be too wide.", "Without a U, the gap in r²SCAN of a compound with moments on an open d shell can be several times too narrow."], "on_the_method": {"known_error": "None applies, since it gives no value."}}, "run_times": {"this_property": ["The learned potential PET-OMat, first guess at the structure, which DFT may not use (120 atoms): 37 s on 4 vCPUs (AMD EPYC).", "The learned potential PET-OMat, screening and relaxations of candidate slabs, 4 runs: from 12 s (at most 96 atoms) to 5.5 min (at most 200 atoms, 1 face) on 16 vCPUs, summing to 10 min.", "r²SCAN single point, 7 runs (spin-polarised): from 8.8 min (120 atoms, 150 k-points) to 62 min (240 atoms, 30 k-points, cell with vacuum) on 32 vCPUs, summing to 3.9 h.", "r²SCAN single point, 4 runs (spin-polarised): from 1.8 min (120 atoms, 18 k-points) to 43 min (240 atoms, 6 k-points, cell with vacuum) on 16 vCPUs, summing to 82 min.", "r²SCAN relaxation in a fixed cell, 2 runs (120 atoms, spin-polarised, cell with vacuum, 6 steps): 16 min (6 k-points) and 16 min (12 k-points) on 16 vCPUs (Intel Xeon).", "r²SCAN single point with band energies, 2 runs (120 atoms, bands at 1 k-point, spin-polarised): 79 s (4 k-points) and 4.5 min (12 k-points) on 16 vCPUs (Intel Xeon).", "HSE06 single point with band energies (120 atoms, 4 k-points, bands at 3 k-points, spin-polarised): 7.3 min on 32 vCPUs (AMD EPYC).", "Together these used 162 vCPU-hours.", "These runs were for 3 cuts of its faces together."]}}